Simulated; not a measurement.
{"material": "Pnnm RuP₂(101) on Fm-3m NiO(100)", "family": "junctions of semiconductors and insulators", "design": {"substrate": "NiO", "film": "RuP2", "fit": 1}, "method": "One abrupt interface between two stoichiometric slabs in vacuum, at 0 K, with the film strained to the substrate. Indices are on the axes of each space group's standard setting. Each crystal was relaxed beforehand in r²SCAN+rVV10 in VASP. The learned potential PET-MAD ranked its faces and endings, and with D3 chose the arrangement, and but for magnetic metals and some other magnets set the film's thinning and inner displacements and each slab's far face, which DFT holds as they are. r²SCAN+rVV10 in our DFT code (PAW, 480 eV, dipole correction) relaxed up to 6 Å on each side of the interface, and the same atoms of each slab alone, for up to three pairs of endings. The values are those of the pair with the highest work of separation less the cost of its two cuts, which is the potential's less what the bare slabs gain in DFT. Band edges are those of the unstrained bulk crystals in HSE06, plus any spin–orbit shift from r²SCAN in VASP, lined up by the atoms' potentials in each slab's middle, and followed to the interface along any field there.", "check_against_measurements": {"summary": "The valence offsets were compared with published measurements on 103 pairs, whatever face was measured, and the conduction offsets on 40, many of them derived from measured gaps. They were 0.91 and 0.93 eV off (root mean square). Half of the valence offsets were within 0.38 eV, but 19 missed by over 1 eV, and the worst by 3.9 eV. Sorted afterwards, those with a face that is said to be made neutral by a partly filled plane, or with a warning of a field, did no better than predicting no change, and those with a gap of over 6 eV were about 1.2 eV off. The work and the dipole are unchecked. About a fifth of the library was added after this comparison: most of its magnets, ordered alloys and semimetals, every crystal of over 24 atoms, and those with Pr, Nd or a noble gas.", "properties": {"valence offset": {"bar": "missed, with a mean error in a change of 0.92 eV, against a bar of 0.35 and 1.76 for predicting no change", "least_change_taken_as_resolved": "0.95 eV"}, "conduction offset": {"bar": "missed, with a mean error in a change of 0.70 eV, against a bar of 0.35 and 1.42 for predicting no change", "least_change_taken_as_resolved": "0.95 eV"}}}, "known_limit": "Our DFT code often warns that a k-mesh, which is shifted off Γ, lacks the crystal's symmetry. For 107 bulk crystals with that warning, the HSE06 gaps were within 0.1 eV of VASP's. Its effect on the slabs is untested.", "warnings": ["HSE06 can miss a magnet's gap by over 1 eV. It makes those of iron(III)'s and chromium(III)'s oxides too wide, and those of manganese(II)'s compounds too narrow.", "Nothing tests how far the two crystals would react in time, or whether this interface could be grown. Other faces, endings or oxygen contents can give very different values."], "caution": "Some of these results are doubtful; see the notes after them.", "substrate": {"formula": "NiO", "space_group": "Fm-3m", "lattice_lengths_A": [4.149, 4.149, 4.149], "face": "(100)", "cells_in_the_ending": 1, "outer_planes_before_relaxing": "Ni₂O₂, Ni₂O₂ at 2.1 Å", "on_the_relaxed_bare_face": "each element's outermost atom lies at a depth of 0.0 Å for O and 0.0 Å for Ni", "space_group_note": "The group is that without the spins. The cell was relaxed in a magnetic order of lower symmetry.", "hse06_gap_eV": 4.63, "r2scan_rvv10_gap_without_spin_orbit_coupling_eV": 2.4, "spin_orbit_coupling_included": false, "bare_ionisation_energy_eV": 6.06, "bare_electron_affinity_eV": 1.43}, "film": {"formula": "RuP2", "space_group": "Pnnm", "lattice_lengths_A": [5.105, 5.891, 2.889], "face": "(101)", "cells_in_the_ending": 1, "outer_planes_before_relaxing": "P₂, Ru₂ at 0.4 Å, P₂ at 0.8 Å, P₂ at 2.5 Å", "on_the_relaxed_bare_face": "each element's outermost atom lies at a depth of 0.0 Å for P and 0.4 Å for Ru", "note": "The lattice lengths are the unstrained crystal's, and the bare levels the strained film's.", "hse06_gap_eV": 1.05, "r2scan_rvv10_gap_without_spin_orbit_coupling_eV": 0.61, "spin_orbit_coupling_included": true, "bare_ionisation_energy_eV": 5.52, "bare_electron_affinity_eV": 4.47}, "fit": "1 cell of RuP₂(101) on 2 of NiO(100), with [10-1] along [01-1], in 34.4 Å² and 126 atoms; the film is strained by −0.1% and −0.3% in the plane and +0.3% along its normal", "values": {"valence_offset_eV": 1.31, "conduction_offset_eV": -2.28, "work_of_separation_J_per_m2": 1.39, "shortest_distance_across_A": 2.35, "interface_dipole_eV": 0.76, "alignment": "straddling (type I), with the lower conduction edge in RuP₂ and the higher valence edge in RuP₂"}, "standard_errors": {}, "definitions": {"valence_offset_eV": "The film's valence edge less the substrate's.", "conduction_offset_eV": "The film's conduction edge less the substrate's.", "work_of_separation_J_per_m2": "The energy to part the interface into two relaxed slabs, with the film still strained.", "shortest_distance_across_A": "The shortest distance between an atom of the substrate and one of the film.", "interface_dipole_eV": "How far joining raises the film's levels against the substrate's, from where a common vacuum level puts them."}, "search": ["the learned potential PET-MAD, with D3's dispersion, relaxed 32 placings, and has a work of separation of 1.04 J/m² for this one", "NiO ends, before relaxing and in one cell of its face, in Ni₂O₂, Ni₂O₂ at 2.1 Å", "RuP₂ ends, before relaxing and in one cell of its face, in P₂, Ru₂ at 0.4 Å, P₂ at 0.8 Å, P₂ at 2.5 Å", "the potential has no spin, and was given Mg in place of Ni"], "other_endings": [], "bonding": "shortest distance across 2.35 Å (P–Ni, the film's atom first); contacts within 1.17 times their covalent radii and 0.7 Å of both atoms' shortest: P–Ni 5.8 per nm² at 2.35 Å", "magnetism": ["bulk NiO is antiferromagnetic, with 1.6 µB on Ni, which came lowest from 3 collinear starts in VASP's r²SCAN before it was relaxed, by 170 meV for each magnetic atom; longer and non-collinear orders weren't tried, and the real crystal's may differ", "in our DFT code's spheres, which differ from VASP's, its magnetic atoms nearest the interface have 1.4 to 1.5 µB on Ni, against 1.6 µB on Ni at the bare face; inside the slab they have 1.6 µB on Ni", "NiO's cells are counted as magnetic ones, and its slab's moments needn't cancel", "with spins started as in the bulk, the joined cell has 0.0 µB, and its parts 0.0"], "moments_of_the_structures_atoms_bohr_magnetons": [1.56, 0.06, -1.56, -0.06, 1.58, -0.03, -1.58, 0.03, 1.56, -0.0, -1.56, 0.0, 1.57, -0.0, -1.57, 0.0, 1.57, -0.0, -1.57, 0.0, 1.57, -0.0, -1.57, 0.0, 1.57, -0.01, -1.57, -0.0, 1.53, -0.01, -1.57, 0.01, 1.37, -0.03, -1.37, 0.01, 1.56, 0.06, -1.56, -0.06, 1.58, -0.03, -1.58, 0.03, 1.56, -0.0, -1.56, 0.0, 1.57, -0.0, -1.57, 0.0, 1.57, -0.0, -1.57, 0.0, 1.57, 0.0, -1.57, -0.0, 1.56, 0.0, -1.56, 0.01, 1.57, 0.03, -1.53, -0.03, 1.54, -0.01, -1.54, 0.03, 0.0, -0.0, 0.0, -0.0, 0.0, -0.0, 0.0, -0.0, 0.0, -0.0, 0.0, -0.0, -0.0, 0.0, 0.0, -0.0, -0.0, 0.0, 0.0, -0.0, 0.0, -0.0, -0.0, 0.0, -0.0, 0.0, 0.0, -0.0, 0.0, -0.0, -0.0, 0.0, 0.0, -0.0, -0.0, 0.0, 0.0, -0.0, 0.0, -0.0, -0.0, 0.0, -0.01, 0.01, 0.02, -0.02, -0.0, 0.0, -0.0, 0.0, 0.06, -0.06, -0.12, 0.12], "structure": {"cell_A": [[0.0, 5.862, 0.0], [-5.873, 0.0, 0.0], [0.0, 0.0, 53.76]], "symbols": "Ni O Ni O Ni O Ni O Ni O Ni O Ni O Ni O Ni O Ni O Ni O Ni O Ni O Ni O Ni O Ni O Ni O Ni O Ni O Ni O Ni O Ni O Ni O Ni O Ni O Ni O Ni O Ni O Ni O Ni O Ni O Ni O Ni O Ni O Ni O Ni O P P Ru Ru P P P P Ru Ru P P P P Ru Ru P P P P Ru Ru P P P P Ru Ru P P P P Ru Ru P P P P Ru Ru P P P P Ru Ru P P P P Ru Ru P P", "substrate_atoms": 72, "positions_from_the_learned_potential_A": [[-2.94, 5.84, 7.04], [-1.47, 1.44, 7.03], [-2.94, 2.91, 7.05], [-1.47, 4.37, 7.03], [-1.47, 1.44, 9.14], [-2.94, 2.91, 9.16], [-1.47, 4.37, 9.14], [-2.94, 5.84, 9.16], [-2.94, 2.91, 11.24], [-1.47, 4.37, 11.26], [-2.94, 5.84, 11.24], [-1.47, 1.44, 11.26], [-1.47, 4.37, 13.35], [-2.94, 5.84, 13.35], [-1.47, 1.44, 13.35], [-2.94, 2.91, 13.35], [-2.94, 5.84, 15.43], [-1.47, 1.45, 15.43], [-2.94, 2.91, 15.43], [-1.47, 4.38, 15.43], [-1.47, 1.45, 17.5], [-2.94, 2.92, 17.5], [-1.47, 4.38, 17.5], [-2.94, 5.85, 17.5], [-2.94, 2.92, 19.62], [-1.47, 4.38, 19.59], [-2.94, 5.85, 19.62], [-1.47, 1.45, 19.59], [-1.46, 4.38, 21.71], [-2.93, 5.85, 21.7], [-1.46, 1.45, 21.72], [-2.93, 2.92, 21.7], [-2.94, 5.86, 23.84], [-1.45, 1.45, 23.85], [-2.93, 2.92, 23.84], [-1.47, 4.38, 23.73], [-0.0, 5.84, 7.04], [-4.41, 1.44, 7.03], [-0.0, 2.91, 7.05], [-4.41, 4.37, 7.03], [-4.41, 1.44, 9.14], [-0.0, 2.91, 9.16], [-4.41, 4.37, 9.14], [-0.0, 5.84, 9.16], [-0.0, 2.91, 11.24], [-4.41, 4.37, 11.26], [-0.0, 5.84, 11.24], [-4.41, 1.44, 11.26], [-4.4, 4.37, 13.35], [-5.87, 5.84, 13.35], [-4.4, 1.44, 13.35], [-5.87, 2.91, 13.35], [-5.87, 5.84, 15.43], [-4.4, 1.45, 15.43], [-5.87, 2.91, 15.43], [-4.4, 4.38, 15.43], [-4.4, 1.45, 17.5], [-5.87, 2.92, 17.5], [-4.4, 4.38, 17.5], [-5.87, 5.85, 17.5], [-5.87, 2.92, 19.62], [-4.4, 4.38, 19.59], [-5.87, 5.85, 19.62], [-4.4, 1.45, 19.59], [-4.41, 4.38, 21.72], [-5.87, 5.85, 21.69], [-4.41, 1.45, 21.71], [-5.87, 2.92, 21.69], [-5.87, 5.84, 23.89], [-4.4, 1.44, 23.73], [-5.87, 2.91, 23.89], [-4.42, 4.38, 23.86], [-0.7, 3.08, 46.72], [-5.17, 0.16, 46.73], [-4.47, 3.87, 46.31], [-1.41, 0.93, 46.31], [-2.22, 4.6, 46.2], [-3.65, 1.67, 46.21], [-0.73, 1.65, 44.31], [-5.14, 4.58, 44.31], [-4.4, 2.37, 43.88], [-1.47, 5.3, 43.88], [-2.21, 3.1, 43.5], [-3.66, 0.17, 43.51], [-0.73, 0.21, 41.81], [-5.14, 3.13, 41.81], [-4.41, 0.93, 41.4], [-1.47, 3.86, 41.4], [-2.2, 1.64, 40.98], [-3.67, 4.58, 40.99], [-0.73, 4.65, 39.29], [-5.14, 1.71, 39.29], [-4.41, 5.37, 38.88], [-1.47, 2.44, 38.88], [-2.2, 0.22, 38.46], [-3.67, 3.16, 38.47], [-0.73, 3.23, 36.77], [-5.14, 0.29, 36.76], [-4.41, 3.95, 36.36], [-1.47, 1.02, 36.36], [-2.2, 4.66, 35.94], [-3.67, 1.74, 35.95], [-0.73, 1.81, 34.25], [-5.14, 4.73, 34.24], [-4.41, 2.53, 33.84], [-1.47, 5.46, 33.84], [-2.2, 3.24, 33.42], [-3.67, 0.32, 33.43], [-0.73, 0.39, 31.73], [-5.14, 3.31, 31.72], [-4.41, 1.1, 31.32], [-1.47, 4.03, 31.32], [-2.2, 1.82, 30.9], [-3.67, 4.76, 30.91], [-0.7, 4.78, 29.24], [-5.17, 1.85, 29.23], [-4.44, 5.52, 28.81], [-1.43, 2.59, 28.81], [-2.17, 0.32, 28.36], [-3.71, 3.26, 28.36], [-0.71, 3.48, 26.67], [-5.16, 0.55, 26.67], [-4.38, 4.25, 26.28], [-1.49, 1.32, 26.28], [-2.21, 5.01, 26.33], [-3.66, 2.08, 26.33]], "relaxed_positions_A": [[-2.94, 5.84, 7.04], [-1.47, 1.44, 7.03], [-2.94, 2.91, 7.05], [-1.47, 4.37, 7.03], [-1.47, 1.44, 9.14], [-2.94, 2.91, 9.16], [-1.47, 4.37, 9.14], [-2.94, 5.84, 9.16], [-2.94, 2.91, 11.24], [-1.47, 4.37, 11.26], [-2.94, 5.84, 11.24], [-1.47, 1.44, 11.26], [-1.47, 4.37, 13.35], [-2.94, 5.84, 13.35], [-1.47, 1.44, 13.35], [-2.94, 2.91, 13.35], [-2.94, 5.84, 15.43], [-1.47, 1.45, 15.43], [-2.94, 2.91, 15.43], [-1.47, 4.38, 15.43], [-1.47, 1.45, 17.5], [-2.94, 2.92, 17.5], [-1.47, 4.38, 17.5], [-2.94, 5.85, 17.5], [-2.94, 2.9, 19.58], [-1.46, 4.36, 19.57], [-2.94, 5.83, 19.58], [-1.46, 1.43, 19.59], [-1.47, 4.33, 21.64], [-2.94, 5.81, 21.64], [-1.47, 1.41, 21.67], [-2.93, 2.88, 21.64], [-2.88, 5.7, 23.79], [-1.43, 1.38, 23.76], [-2.99, 2.77, 23.79], [-1.47, 4.29, 23.63], [-0.0, 5.84, 7.04], [-4.41, 1.44, 7.03], [-0.0, 2.91, 7.05], [-4.41, 4.37, 7.03], [-4.41, 1.44, 9.14], [-0.0, 2.91, 9.16], [-4.41, 4.37, 9.14], [-0.0, 5.84, 9.16], [-0.0, 2.91, 11.24], [-4.41, 4.37, 11.26], [-0.0, 5.84, 11.24], [-4.41, 1.44, 11.26], [-4.4, 4.37, 13.35], [-5.87, 5.84, 13.35], [-4.4, 1.44, 13.35], [-5.87, 2.91, 13.35], [-5.87, 5.84, 15.43], [-4.4, 1.45, 15.43], [-5.87, 2.91, 15.43], [-4.4, 4.38, 15.43], [-4.4, 1.45, 17.5], [-5.87, 2.92, 17.5], [-4.4, 4.38, 17.5], [-5.87, 5.85, 17.5], [-5.87, 2.9, 19.58], [-4.41, 4.36, 19.59], [-5.87, 5.83, 19.58], [-4.41, 1.43, 19.57], [-4.4, 4.34, 21.67], [-5.87, 5.8, 21.67], [-4.4, 1.4, 21.64], [-5.87, 2.87, 21.67], [-5.85, 5.78, 23.76], [-4.4, 1.36, 23.63], [-5.89, 2.85, 23.76], [-4.44, 4.31, 23.76], [-0.7, 3.32, 46.61], [-5.17, 0.4, 46.62], [-4.46, 4.11, 46.2], [-1.4, 1.17, 46.2], [-2.22, 4.84, 46.1], [-3.65, 1.91, 46.1], [-0.73, 1.89, 44.2], [-5.14, 4.82, 44.2], [-4.39, 2.61, 43.77], [-1.47, 5.54, 43.77], [-2.21, 3.34, 43.4], [-3.66, 0.41, 43.4], [-0.73, 0.45, 41.71], [-5.14, 3.37, 41.7], [-4.4, 1.17, 41.29], [-1.47, 4.1, 41.29], [-2.2, 1.88, 40.88], [-3.67, 4.82, 40.88], [-0.73, 4.89, 39.18], [-5.14, 1.95, 39.18], [-4.4, 5.61, 38.77], [-1.47, 2.68, 38.77], [-2.2, 0.46, 38.35], [-3.67, 3.4, 38.36], [-0.73, 3.47, 36.66], [-5.14, 0.53, 36.66], [-4.4, 4.19, 36.25], [-1.47, 1.26, 36.25], [-2.2, 4.9, 35.83], [-3.67, 1.98, 35.84], [-0.73, 2.05, 34.14], [-5.14, 4.97, 34.14], [-4.4, 2.77, 33.73], [-1.47, 5.7, 33.73], [-2.2, 3.48, 33.31], [-3.67, 0.56, 33.32], [-0.73, 0.63, 31.62], [-5.14, 3.55, 31.61], [-4.4, 1.34, 31.21], [-1.47, 4.27, 31.21], [-2.2, 2.06, 30.79], [-3.67, 5.0, 30.8], [-0.71, 5.05, 29.11], [-5.15, 2.12, 29.11], [-4.42, 5.78, 28.69], [-1.45, 2.85, 28.69], [-2.2, 0.63, 28.28], [-3.67, 3.56, 28.28], [-0.71, 3.59, 26.51], [-5.16, 0.66, 26.51], [-4.38, 4.35, 26.25], [-1.49, 1.42, 26.24], [-2.24, 5.1, 25.97], [-3.62, 2.17, 25.97]], "largest_force_eV_per_A": 0.079}, "notes_on_the_results": {"warnings": ["The slab of RuP₂ carries a field, by which its levels are put 0.20 eV lower at the interface than in its middle. The values are less sure for that.", "Alone, the slab of RuP₂ has states deep in its gap, as a face that isn't fully reconstructed does. Its bare levels, the dipole and the work may therefore be far from a real surface's, and so may the line-up where the crystals hardly bond.", "The joined cell has next to no gap in r²SCAN, so the offsets depend on how the states there are filled."]}, "run_times": ["structure search with the learned potential PET-MAD and D3 (126 atoms): 290 s on 16 vCPUs (AMD EPYC).", "r²SCAN+rVV10 potentials and edges of a bulk crystal in our DFT code, 2 runs (4 to 6 atoms): 6 to 7 s each on 16 vCPUs (AMD EPYC).", "HSE06 band edges of a bulk crystal in our DFT code, 2 runs (4 to 6 atoms): 5 to 9 s each on 16 vCPUs (AMD EPYC).", "r²SCAN+rVV10 relaxation of a slab in our DFT code, 4 runs (54 to 126 atoms): 223 to 3,806 s each on 16 vCPUs (Intel Xeon).", "r²SCAN+rVV10 single point of a slab in our DFT code, 3 runs (54 to 126 atoms): 49 to 608 s each on 16 vCPUs (Intel Xeon)."]}